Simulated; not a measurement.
{"material": "P6₃/mcm Sc₅Si₃(10-10) on Pm-3m SrTiO₃(100)", "family": "metals on semiconductors and insulators", "design": {"substrate": "SrTiO3", "film": "Sc5Si3", "fit": 1}, "method": "One abrupt interface between two stoichiometric slabs in vacuum, at 0 K, with the film strained to the substrate. Each crystal was relaxed beforehand in r²SCAN+rVV10 in VASP. The learned potential PET-MAD ranked its faces and endings, and with D3 chose the arrangement, and but for a ferromagnet set the film's thinning and inner displacements and each slab's far face, which DFT holds as they are. r²SCAN+rVV10 in our DFT code (PAW, 480 eV, dipole correction) relaxed up to 6 Å on each side of the interface, and the same atoms of each slab alone, for up to three pairs of endings. The values are those of the pair with the highest work of separation less what its two cuts cost in the potential. Band edges are those of the unstrained bulk crystals in HSE06, plus any spin–orbit shift from r²SCAN in VASP, lined up by the atoms' potentials in each slab's middle, and followed to the interface along any field there.", "check_against_measurements": {"summary": "The barriers were compared with published measurements on 249 pairs, whatever face was measured and with a pair's two barriers related by its measured gap, and were 0.45 eV off for electrons and 0.53 for holes (root mean square), with the largest misses on wide gaps. Their differences between two substrates under one metal beat predicting none, though for electrons only narrowly without the gaps of over 5 eV, but those between two metals on one substrate didn't: they were 0.44 eV off against 0.38, though 70% of those measured at 0.2 eV or more had the right sign. The works were compared with those of 62 pairs, mostly from liquid drops on ceramics or glass and then raised by 28% (the median by which the solid metals' calculated surface energies exceed their liquids' measured surface tensions), and were 0.76 J/m² too high on average, most of all on nitrides, SiC and diamond, and their differences were worse than predicting none (1.04 against 0.54 J/m²). The dipole is unchecked. Where two metals' barriers were calculated to differ by 0.65 eV or more, the measured difference was typically a third of that, so a ranking of metals is the calculation's, and may not hold in real contacts. The 25 electron barriers that were calculated at 0.6 eV or less, with 1.5 eV or more for holes, were 0.5 eV too low on average. About a fifth of the library was added after this comparison: most of its magnets, ordered alloys and semimetals, every crystal of over 24 atoms, and those with Pr, Nd or a noble gas. Eleven electron barriers with those metals, seven of them Cr's, were then 0.77 eV off, or 0.43 without Cr on BN, which was 2.2 eV too low. Three more were stopped unfinished.", "properties": {"electron barrier": {"bar": "missed, with an error in a change of substrate of 0.63 eV, against a bar of 0.40 and 1.31 for predicting no change", "least_change_taken_as_resolved": "0.65 eV"}, "hole barrier": {"bar": "missed, with an error in a change of substrate of 0.80 eV, against a bar of 0.40 and 1.71 for predicting no change", "least_change_taken_as_resolved": "0.8 eV"}}, "failed": {"a barrier's change between two metals on one substrate": "an error of 0.44 eV, against a bar of 0.40 and 0.38 for predicting no change", "work of separation": "an error in a change of 1.04 J/m², against a bar of 0.45 and 0.54 for predicting no change"}}, "warnings": ["Nothing tests whether the two crystals would react, or whether this interface could be grown. Other faces, endings or oxygen contents can give very different values."], "caution": "Some of these results are doubtful; see the notes after them.", "substrate": {"formula": "SrTiO3", "space_group": "Pm-3m", "lattice_lengths_A": [3.902, 3.902, 3.902], "face": "(100)", "cells_in_the_ending": 1, "outer_planes_before_relaxing": "TiO₂, SrO at 2.0 Å", "hse06_gap_eV": 3.34, "spin_orbit_coupling_included": true, "bare_ionisation_energy_eV": 7.15, "bare_electron_affinity_eV": 3.82}, "film": {"formula": "Sc5Si3", "space_group": "P6_3/mcm", "lattice_lengths_A": [7.882, 7.882, 5.826], "face": "(10-10)", "cells_in_the_ending": 1, "outer_planes_before_relaxing": "Sc₂, Sc₂ at 0.6 Å, Si₂ at 1.0 Å, Si₂ at 2.5 Å", "bare_work_function_eV": 3.11}, "fit": "2 cells of Sc₅Si₃(10-10) on 6 of SrTiO₃(100), with [1-210] along [010], in 91.4 Å² and 214 atoms; the film is strained by +0.5% and −1.0% in the plane and +0.3% along its normal", "values": {"electron_barrier_eV": 0.04, "hole_barrier_eV": 3.3, "work_of_separation_J_per_m2": 2.7, "shortest_distance_across_A": 2.02, "interface_dipole_eV": -0.75}, "standard_errors": {"electron_barrier_eV": 0.2, "hole_barrier_eV": 0.2}, "definitions": {"electron_barrier_eV": "The substrate's conduction edge less the Fermi level.", "hole_barrier_eV": "The Fermi level less the substrate's valence edge.", "work_of_separation_J_per_m2": "The energy to part the interface into two relaxed slabs, with the film still strained.", "shortest_distance_across_A": "The shortest distance between an atom of the substrate and one of the film.", "interface_dipole_eV": "How far joining raises the film's levels against the substrate's, from where a common vacuum level puts them.", "standard_errors": "Rough allowances for tied endings, a field in a slab or charge in r²SCAN's bands. They aren't statistical, and leave out the method's own error."}, "search": ["the learned potential PET-MAD, with D3's dispersion, relaxed 48 placings of 6 pairs of endings, and has a work of separation of 2.86 J/m² for this one", "SrTiO₃ ends, before relaxing and in one cell of its face, in TiO₂, SrO at 2.0 Å", "Sc₅Si₃ ends, before relaxing and in one cell of its face, in Sc₂, Sc₂ at 0.6 Å, Si₂ at 1.0 Å, Si₂ at 2.5 Å"], "other_endings": ["in the same DFT with Sc₅Si₃ ending in Sc₂Si₂, Sc₂ at 1.6 Å, Sc₂ at 2.3 Å, Si₂ at 2.7 Å, which ranks 0.78 J/m² behind: electron barrier 0.14 eV, hole barrier 3.19 eV, dipole −0.62 eV and work of separation 1.92 J/m²", "in the same DFT with Sc₅Si₃ ending in Si₂, Sc₂ at 0.4 Å, Sc₂ at 1.0 Å, Sc₂Si₂ at 2.7 Å, which ranks 0.96 J/m² behind: electron barrier 0.18 eV, hole barrier 3.16 eV, dipole +0.64 eV and work of separation 1.76 J/m²"], "bonding": "shortest distance across 2.02 Å (Sc–O, the film's atom first); contacts within 1.17 times their covalent radii and 0.7 Å of both atoms' shortest: Sc–O 24.1 per nm² at 2.02–2.63 Å, Sc–Ti 4.4 per nm² at 2.56–2.84 Å, Si–Ti 3.3 per nm² at 2.71–2.88 Å", "structure": {"cell_A": [[7.804, 0.0, 0.0], [0.0, 11.706, 0.0], [0.0, 0.0, 44.8]], "symbols": "Sr O Ti O O Sr O Ti O O Sr O Ti O O Sr O Ti O O Sr O Ti O O Sr O Ti O O Sr O Ti O O Sr O Ti O O Sr O Ti O O Sr O Ti O O Sr O Ti O O Sr O Ti O O Sr O Ti O O Sr O Ti O O Sr O Ti O O Sr O Ti O O Sr O Ti O O Sr O Ti O O Sr O Ti O O Sr O Ti O O Sr O Ti O O Sr O Ti O O Sr O Ti O O Sr O Ti O O Sr O Ti O O Sr O Ti O O Sr O Ti O O Sr O Ti O O Sr O Ti O O Sr O Ti O O Sc Sc Si Si Sc Sc Sc Sc Si Si Si Si Sc Sc Sc Sc Sc Sc Si Si Sc Sc Sc Sc Si Si Si Si Sc Sc Sc Sc Sc Sc Si Si Sc Sc Sc Sc Si Si Si Si Sc Sc Sc Sc Sc Sc Si Si Sc Sc Sc Sc Si Si Si Si Sc Sc Sc Sc", "substrate_atoms": 150, "positions_from_the_learned_potential_A": [[0.0, 0.0, 6.98], [1.95, 1.95, 6.77], [1.95, 1.95, 8.67], [7.8, 1.95, 8.72], [1.95, 11.7, 8.72], [0.0, 0.0, 10.73], [1.95, 1.95, 10.69], [1.95, 1.95, 12.62], [0.0, 1.95, 12.62], [1.95, 0.0, 12.62], [0.0, 0.0, 14.57], [1.95, 1.95, 14.57], [1.95, 1.95, 16.52], [0.0, 1.95, 16.52], [1.95, 0.0, 16.52], [0.0, 0.0, 18.47], [1.95, 1.95, 18.47], [1.97, 1.96, 20.37], [0.01, 1.95, 20.46], [1.97, 0.01, 20.41], [0.1, 0.03, 22.21], [2.03, 2.0, 22.47], [2.11, 2.07, 24.42], [0.14, 2.23, 24.54], [1.75, 0.05, 24.56], [0.0, 3.9, 6.98], [1.95, 5.85, 6.77], [1.95, 5.85, 8.67], [7.8, 5.85, 8.72], [1.95, 3.9, 8.72], [0.0, 3.9, 10.73], [1.95, 5.85, 10.69], [1.95, 5.85, 12.62], [0.0, 5.85, 12.62], [1.95, 3.9, 12.62], [0.0, 3.9, 14.57], [1.95, 5.85, 14.57], [1.95, 5.85, 16.52], [0.0, 5.85, 16.52], [1.95, 3.9, 16.52], [0.0, 3.9, 18.47], [1.95, 5.85, 18.47], [1.94, 5.84, 20.37], [7.78, 5.87, 20.46], [1.95, 3.9, 20.37], [7.77, 3.88, 22.24], [1.88, 5.56, 22.4], [1.92, 6.12, 24.12], [0.6, 5.28, 25.21], [2.94, 3.79, 24.58], [0.0, 7.81, 6.98], [1.95, 9.75, 6.77], [1.95, 9.76, 8.67], [7.8, 9.75, 8.72], [1.95, 7.8, 8.72], [0.0, 7.8, 10.73], [1.95, 9.75, 10.69], [1.95, 9.76, 12.62], [0.0, 9.76, 12.62], [1.95, 7.8, 12.62], [0.0, 7.8, 14.57], [1.95, 9.76, 14.57], [1.95, 9.76, 16.52], [0.0, 9.76, 16.52], [1.95, 7.8, 16.52], [0.0, 7.8, 18.47], [1.95, 9.76, 18.47], [1.95, 9.77, 20.39], [0.0, 9.74, 20.47], [1.96, 7.8, 20.55], [7.65, 7.79, 22.2], [1.97, 9.99, 22.45], [1.91, 9.7, 24.3], [0.11, 9.82, 25.05], [1.6, 7.86, 23.89], [3.91, 0.0, 6.98], [5.85, 1.95, 6.77], [5.85, 1.95, 8.67], [3.9, 1.95, 8.72], [5.85, 11.7, 8.72], [3.9, 0.0, 10.73], [5.85, 1.95, 10.69], [5.85, 1.95, 12.62], [3.9, 1.95, 12.62], [5.85, 0.0, 12.62], [3.9, 0.0, 14.57], [5.85, 1.95, 14.57], [5.85, 1.95, 16.52], [3.9, 1.95, 16.52], [5.85, 0.0, 16.52], [3.9, 0.0, 18.47], [5.85, 1.95, 18.47], [5.86, 1.95, 20.36], [3.91, 1.94, 20.42], [5.87, 11.69, 20.5], [3.91, 0.01, 22.27], [5.85, 2.04, 22.35], [6.02, 1.83, 24.17], [4.09, 1.32, 24.53], [6.44, 0.02, 24.28], [3.91, 3.9, 6.98], [5.85, 5.85, 6.77], [5.85, 5.85, 8.67], [3.9, 5.85, 8.72], [5.85, 3.9, 8.72], [3.9, 3.9, 10.73], [5.85, 5.85, 10.69], [5.85, 5.85, 12.62], [3.9, 5.85, 12.62], [5.85, 3.9, 12.62], [3.9, 3.9, 14.57], [5.85, 5.85, 14.57], [5.85, 5.85, 16.52], [3.9, 5.85, 16.52], [5.85, 3.9, 16.52], [3.9, 3.9, 18.47], [5.85, 5.85, 18.47], [5.83, 5.84, 20.37], [3.89, 5.85, 20.49], [5.86, 3.92, 20.43], [3.89, 3.88, 22.21], [5.85, 5.83, 22.6], [5.54, 5.7, 24.53], [3.76, 6.4, 24.6], [5.88, 3.78, 24.57], [3.91, 7.81, 6.98], [5.85, 9.75, 6.77], [5.85, 9.76, 8.67], [3.9, 9.75, 8.72], [5.85, 7.8, 8.72], [3.9, 7.8, 10.73], [5.85, 9.75, 10.69], [5.85, 9.76, 12.62], [3.9, 9.76, 12.62], [5.85, 7.8, 12.62], [3.9, 7.8, 14.57], [5.85, 9.76, 14.57], [5.85, 9.76, 16.52], [3.9, 9.76, 16.52], [5.85, 7.8, 16.52], [3.9, 7.8, 18.47], [5.85, 9.76, 18.47], [5.86, 9.76, 20.38], [3.92, 9.76, 20.49], [5.82, 7.8, 20.45], [3.94, 7.88, 22.27], [5.91, 9.62, 22.58], [6.02, 9.84, 24.5], [3.9, 9.68, 24.55], [6.23, 7.57, 24.9], [5.91, 11.03, 38.03], [1.52, 8.12, 38.02], [0.77, 11.02, 37.93], [6.65, 8.1, 37.93], [2.75, 11.03, 36.3], [4.68, 8.1, 36.3], [7.61, 6.64, 35.72], [7.61, 9.57, 35.71], [2.19, 8.1, 35.37], [5.24, 11.03, 35.37], [1.35, 11.03, 33.85], [6.08, 8.1, 33.85], [3.72, 6.64, 33.45], [3.71, 9.57, 33.46], [0.76, 8.1, 32.84], [6.67, 11.03, 32.84], [1.69, 11.03, 31.18], [5.74, 8.11, 31.18], [4.53, 11.03, 31.18], [2.9, 8.12, 31.18], [6.75, 11.06, 29.54], [0.68, 7.95, 29.65], [3.83, 6.66, 29.04], [3.49, 9.58, 28.87], [6.01, 8.29, 28.46], [1.49, 11.43, 28.35], [5.5, 10.57, 27.2], [2.1, 7.74, 27.25], [7.44, 6.67, 26.57], [0.19, 9.5, 27.06], [4.45, 8.03, 26.04], [3.36, 11.49, 25.92], [5.91, 5.18, 38.03], [1.52, 2.26, 38.02], [0.77, 5.17, 37.93], [6.65, 2.25, 37.93], [2.75, 5.18, 36.3], [4.68, 2.25, 36.3], [7.61, 0.79, 35.72], [7.61, 3.71, 35.71], [2.19, 2.25, 35.37], [5.24, 5.18, 35.37], [1.35, 5.18, 33.85], [6.08, 2.25, 33.85], [3.72, 0.79, 33.45], [3.71, 3.72, 33.46], [0.76, 2.25, 32.84], [6.67, 5.18, 32.84], [1.69, 5.17, 31.18], [5.74, 2.25, 31.18], [4.53, 5.17, 31.18], [2.9, 2.27, 31.18], [6.67, 5.07, 29.54], [0.73, 2.28, 29.51], [3.9, 0.82, 28.93], [3.64, 3.74, 28.95], [6.09, 2.36, 28.37], [1.31, 5.31, 28.58], [5.26, 5.26, 27.19], [2.11, 2.13, 27.18], [0.06, 0.42, 25.89], [7.48, 3.62, 26.22], [4.45, 2.84, 26.03], [2.7, 5.08, 26.29]], "relaxed_positions_A": [[0.0, 0.0, 6.98], [1.95, 1.95, 6.77], [1.95, 1.95, 8.67], [7.8, 1.95, 8.72], [1.95, 11.7, 8.72], [0.0, 0.0, 10.73], [1.95, 1.95, 10.69], [1.95, 1.95, 12.62], [0.0, 1.95, 12.62], [1.95, 0.0, 12.62], [0.0, 0.0, 14.57], [1.95, 1.95, 14.57], [1.95, 1.95, 16.52], [0.0, 1.95, 16.52], [1.95, 0.0, 16.52], [0.0, 0.0, 18.47], [1.95, 1.95, 18.47], [1.96, 1.96, 20.38], [0.01, 1.95, 20.46], [1.96, 0.01, 20.39], [0.08, 0.03, 22.2], [2.02, 1.99, 22.49], [2.09, 2.04, 24.43], [0.15, 2.27, 24.59], [1.72, 0.04, 24.63], [0.0, 3.9, 6.98], [1.95, 5.85, 6.77], [1.95, 5.85, 8.67], [7.8, 5.85, 8.72], [1.95, 3.9, 8.72], [0.0, 3.9, 10.73], [1.95, 5.85, 10.69], [1.95, 5.85, 12.62], [0.0, 5.85, 12.62], [1.95, 3.9, 12.62], [0.0, 3.9, 14.57], [1.95, 5.85, 14.57], [1.95, 5.85, 16.52], [0.0, 5.85, 16.52], [1.95, 3.9, 16.52], [0.0, 3.9, 18.47], [1.95, 5.85, 18.47], [1.94, 5.84, 20.38], [7.78, 5.86, 20.45], [1.95, 3.89, 20.37], [7.75, 3.86, 22.25], [1.84, 5.56, 22.4], [1.92, 6.11, 24.12], [0.61, 5.31, 25.24], [2.9, 3.77, 24.6], [0.0, 7.81, 6.98], [1.95, 9.75, 6.77], [1.95, 9.76, 8.67], [7.8, 9.75, 8.72], [1.95, 7.8, 8.72], [0.0, 7.8, 10.73], [1.95, 9.75, 10.69], [1.95, 9.76, 12.62], [0.0, 9.76, 12.62], [1.95, 7.8, 12.62], [0.0, 7.8, 14.57], [1.95, 9.76, 14.57], [1.95, 9.76, 16.52], [0.0, 9.76, 16.52], [1.95, 7.8, 16.52], [0.0, 7.8, 18.47], [1.95, 9.76, 18.47], [1.95, 9.76, 20.4], [-0.0, 9.74, 20.47], [1.96, 7.8, 20.54], [7.66, 7.79, 22.2], [1.94, 10.01, 22.45], [1.91, 9.71, 24.3], [0.12, 9.72, 25.11], [1.64, 7.86, 23.87], [3.91, 0.0, 6.98], [5.85, 1.95, 6.77], [5.85, 1.95, 8.67], [3.9, 1.95, 8.72], [5.85, 11.7, 8.72], [3.9, 0.0, 10.73], [5.85, 1.95, 10.69], [5.85, 1.95, 12.62], [3.9, 1.95, 12.62], [5.85, 0.0, 12.62], [3.9, 0.0, 14.57], [5.85, 1.95, 14.57], [5.85, 1.95, 16.52], [3.9, 1.95, 16.52], [5.85, 0.0, 16.52], [3.9, 0.0, 18.47], [5.85, 1.95, 18.47], [5.85, 1.95, 20.36], [3.91, 1.94, 20.44], [5.86, 11.69, 20.48], [3.89, 0.02, 22.24], [5.86, 2.01, 22.35], [6.0, 1.8, 24.18], [4.1, 1.31, 24.49], [6.52, 0.02, 24.32], [3.91, 3.9, 6.98], [5.85, 5.85, 6.77], [5.85, 5.85, 8.67], [3.9, 5.85, 8.72], [5.85, 3.9, 8.72], [3.9, 3.9, 10.73], [5.85, 5.85, 10.69], [5.85, 5.85, 12.62], [3.9, 5.85, 12.62], [5.85, 3.9, 12.62], [3.9, 3.9, 14.57], [5.85, 5.85, 14.57], [5.85, 5.85, 16.52], [3.9, 5.85, 16.52], [5.85, 3.9, 16.52], [3.9, 3.9, 18.47], [5.85, 5.85, 18.47], [5.83, 5.84, 20.4], [3.88, 5.85, 20.51], [5.85, 3.91, 20.43], [3.89, 3.86, 22.22], [5.85, 5.83, 22.58], [5.54, 5.69, 24.54], [3.75, 6.35, 24.57], [5.86, 3.76, 24.53], [3.91, 7.81, 6.98], [5.85, 9.75, 6.77], [5.85, 9.76, 8.67], [3.9, 9.75, 8.72], [5.85, 7.8, 8.72], [3.9, 7.8, 10.73], [5.85, 9.75, 10.69], [5.85, 9.76, 12.62], [3.9, 9.76, 12.62], [5.85, 7.8, 12.62], [3.9, 7.8, 14.57], [5.85, 9.76, 14.57], [5.85, 9.76, 16.52], [3.9, 9.76, 16.52], [5.85, 7.8, 16.52], [3.9, 7.8, 18.47], [5.85, 9.76, 18.47], [5.86, 9.76, 20.39], [3.91, 9.76, 20.51], [5.81, 7.8, 20.44], [3.95, 7.88, 22.28], [5.94, 9.64, 22.59], [6.04, 9.82, 24.51], [3.92, 9.68, 24.53], [6.2, 7.56, 24.89], [5.95, 11.05, 38.07], [1.56, 8.14, 38.07], [0.81, 11.05, 37.98], [6.7, 8.13, 37.98], [2.79, 11.05, 36.35], [4.72, 8.13, 36.35], [7.66, 6.66, 35.76], [7.66, 9.59, 35.76], [2.24, 8.12, 35.41], [5.28, 11.05, 35.42], [1.4, 11.06, 33.9], [6.12, 8.13, 33.9], [3.76, 6.66, 33.49], [3.76, 9.59, 33.51], [0.8, 8.12, 32.88], [6.72, 11.05, 32.88], [1.74, 11.05, 31.23], [5.78, 8.13, 31.23], [4.58, 11.05, 31.23], [2.94, 8.14, 31.23], [6.8, 11.08, 29.59], [0.69, 7.95, 29.68], [3.91, 6.68, 29.08], [3.46, 9.59, 28.89], [6.02, 8.36, 28.46], [1.53, 11.53, 28.37], [5.51, 10.55, 27.25], [2.1, 7.67, 27.33], [7.42, 6.73, 26.54], [0.29, 9.54, 27.11], [4.42, 8.06, 26.04], [3.39, 11.47, 25.9], [5.95, 5.2, 38.07], [1.56, 2.29, 38.07], [0.81, 5.19, 37.98], [6.7, 2.27, 37.98], [2.79, 5.2, 36.35], [4.72, 2.27, 36.35], [7.66, 0.81, 35.76], [7.66, 3.74, 35.76], [2.24, 2.27, 35.41], [5.28, 5.2, 35.42], [1.4, 5.2, 33.9], [6.12, 2.27, 33.9], [3.76, 0.81, 33.49], [3.76, 3.74, 33.51], [0.8, 2.27, 32.88], [6.72, 5.2, 32.88], [1.74, 5.19, 31.23], [5.78, 2.27, 31.23], [4.58, 5.19, 31.23], [2.94, 2.29, 31.23], [6.71, 5.05, 29.56], [0.77, 2.31, 29.54], [3.97, 0.83, 28.97], [3.67, 3.76, 28.98], [6.14, 2.37, 28.39], [1.36, 5.39, 28.59], [5.27, 5.23, 27.2], [2.17, 2.1, 27.22], [-0.0, 0.48, 26.01], [7.51, 3.66, 26.24], [4.5, 2.82, 26.05], [2.73, 5.06, 26.31]], "largest_force_eV_per_A": 0.044}, "notes_on_the_results": {"known_limit": "The crystals have begun to react or mix, which the values include, where atoms have lost at least half of their shortest bonds to their own crystal and are bonded to the other: 2 O of SrTiO₃ (from Ti to Sc). Against measurements of liquid metals on crystals with a gap, this method's works of separation did worse than predicting no change. They are those of ideal, clean faces, and can be many times the measured ones, above all on diamond, SiC and nitrides. Where a line on other endings gives only their values, their warnings weren't printed. Such an ending may have a field, charge in its bands, next to no gap or rearranged atoms, as about half of those in a test of junctions did.", "warnings": ["The Fermi level has reached r²SCAN's own conduction band, whose carriers hold it back, so the barriers are less sure. The edges are read just behind the relaxed atoms.", "The interface has rearranged, moving an atom of O in SrTiO₃ by 1.2 Å. The work includes that, and another search could end elsewhere."]}, "run_times": ["structure search with the learned potential PET-MAD and D3 (214 atoms): 769 s on 16 vCPUs (AMD EPYC).", "r²SCAN+rVV10 potentials and edges of a bulk crystal in our DFT code (5 atoms): 4 s on 16 vCPUs (AMD EPYC).", "HSE06 band edges of a bulk crystal in our DFT code (5 atoms): 5 s on 16 vCPUs (Intel Xeon).", "r²SCAN+rVV10 relaxation of a slab in our DFT code, 7 runs (64 to 214 atoms): 36 to 1,104 s each on 16 vCPUs (AMD EPYC, Intel Xeon).", "r²SCAN+rVV10 single point of a slab in our DFT code, 3 runs (214 atoms): 252 to 362 s each on 60 vCPUs (AMD EPYC).", "r²SCAN+rVV10 single point of a slab in our DFT code, 4 runs (64 to 150 atoms): 36 to 181 s each on 16 vCPUs (AMD EPYC)."]}